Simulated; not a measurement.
{"material": "F-43m BeS(110) on Fm-3m Mg₂Sn(110)", "family": "junctions of semiconductors and insulators", "design": {"substrate": "Mg2Sn", "film": "BeS", "fit": 1}, "method": "One abrupt interface between two stoichiometric slabs in vacuum, at 0 K, with the film strained to the substrate. Indices are on the axes of each space group's standard setting. Each crystal was relaxed beforehand in r²SCAN+rVV10 in VASP. The learned potential PET-MAD ranked its faces and endings, and with D3 chose the arrangement, and but for magnetic metals and some other magnets set the film's thinning and inner displacements and each slab's far face, which DFT holds as they are. r²SCAN+rVV10 in our DFT code (PAW, 480 eV, dipole correction) relaxed up to 6 Å on each side of the interface, and the same atoms of each slab alone, for up to three pairs of endings. The values are those of the pair with the highest work of separation less the cost of its two cuts, which is the potential's less what the bare slabs gain in DFT. Band edges are those of the unstrained bulk crystals in HSE06, plus any spin–orbit shift from r²SCAN in VASP, lined up by the atoms' potentials in each slab's middle, and followed to the interface along any field there.", "check_against_measurements": {"summary": "The valence offsets were compared with published measurements on 103 pairs, whatever face was measured, and the conduction offsets on 40, many of them derived from measured gaps. They were 0.91 and 0.93 eV off (root mean square). Half of the valence offsets were within 0.38 eV, but 19 missed by over 1 eV, and the worst by 3.9 eV. Sorted afterwards, those with a face that is said to be made neutral by a partly filled plane, or with a warning of a field, did no better than predicting no change, and those with a gap of over 6 eV were about 1.2 eV off. The work and the dipole are unchecked. About a fifth of the library was added after this comparison: most of its magnets, ordered alloys and semimetals, every crystal of over 24 atoms, and those with Pr, Nd or a noble gas.", "properties": {"valence offset": {"bar": "missed, with a mean error in a change of 0.92 eV, against a bar of 0.35 and 1.76 for predicting no change", "least_change_taken_as_resolved": "0.95 eV"}, "conduction offset": {"bar": "missed, with a mean error in a change of 0.70 eV, against a bar of 0.35 and 1.42 for predicting no change", "least_change_taken_as_resolved": "0.95 eV"}}}, "known_limit": "Our DFT code often warns that a k-mesh, which is shifted off Γ, lacks the crystal's symmetry. For 107 bulk crystals with that warning, the HSE06 gaps were within 0.1 eV of VASP's. Its effect on the slabs is untested.", "warnings": ["Nothing tests how far the two crystals would react in time, or whether this interface could be grown. Other faces, endings or oxygen contents can give very different values."], "caution": "Some of these results are doubtful; see the notes after them.", "substrate": {"formula": "Mg2Sn", "space_group": "Fm-3m", "lattice_lengths_A": [6.737, 6.737, 6.737], "face": "(110)", "cells_in_the_ending": 1, "outer_planes_before_relaxing": "Mg₂Sn, Mg₂Sn at 2.4 Å", "on_the_relaxed_bare_face": "each element's outermost atom lies at a depth of 0.0 Å for Sn and 0.3 Å for Mg", "hse06_gap_eV": 0.04, "r2scan_rvv10_gap_without_spin_orbit_coupling_eV": 0.2, "spin_orbit_coupling_included": true, "bare_ionisation_energy_eV": 3.9, "bare_electron_affinity_eV": 3.86}, "film": {"formula": "BeS", "space_group": "F-43m", "lattice_lengths_A": [4.865, 4.865, 4.865], "face": "(110)", "cells_in_the_ending": 1, "outer_planes_before_relaxing": "BeS, BeS at 1.7 Å", "on_the_relaxed_bare_face": "each element's outermost atom lies at a depth of 0.0 Å for S and 0.5 Å for Be", "note": "The lattice lengths are the unstrained crystal's, and the bare levels the strained film's.", "hse06_gap_eV": 4.08, "r2scan_rvv10_gap_without_spin_orbit_coupling_eV": 3.53, "spin_orbit_coupling_included": false, "bare_ionisation_energy_eV": 7.08, "bare_electron_affinity_eV": 3.0}, "fit": "2 cells of BeS(110) on 1 of Mg₂Sn(110), with [001] along [1-10], in 32.1 Å² and 74 atoms; the film is strained by −2.1% and −2.1% in the plane and +1.2% along its normal", "values": {"valence_offset_eV": -3.1, "conduction_offset_eV": 0.93, "work_of_separation_J_per_m2": 0.81, "shortest_distance_across_A": 2.52, "interface_dipole_eV": 0.07, "alignment": "straddling (type I), with the lower conduction edge in Mg₂Sn and the higher valence edge in Mg₂Sn"}, "standard_errors": {}, "definitions": {"valence_offset_eV": "The film's valence edge less the substrate's.", "conduction_offset_eV": "The film's conduction edge less the substrate's.", "work_of_separation_J_per_m2": "The energy to part the interface into two relaxed slabs, with the film still strained.", "shortest_distance_across_A": "The shortest distance between an atom of the substrate and one of the film.", "interface_dipole_eV": "How far joining raises the film's levels against the substrate's, from where a common vacuum level puts them."}, "search": ["the learned potential PET-MAD, with D3's dispersion, relaxed 32 placings, and has a work of separation of 0.91 J/m² for this one", "Mg₂Sn ends, before relaxing and in one cell of its face, in Mg₂Sn, Mg₂Sn at 2.4 Å", "BeS ends, before relaxing and in one cell of its face, in BeS, BeS at 1.7 Å"], "other_endings": [], "bonding": "shortest distance across 2.52 Å (Be–Sn, the film's atom first); contacts within 1.17 times their covalent radii and 0.7 Å of both atoms' shortest: Be–Sn 3.1 per nm² at 2.52 Å, S–Mg 6.2 per nm² at 2.55 Å", "structure": {"cell_A": [[4.764, 0.0, 0.0], [0.0, 6.737, 0.0], [0.0, 0.0, 56.0]], "symbols": "Mg Mg Sn Mg Mg Sn Mg Mg Sn Mg Mg Sn Mg Mg Sn Mg Mg Sn Mg Mg Sn Mg Mg Sn Mg Mg Sn Mg Mg Sn Be S Be S Be S Be S Be S Be S Be S Be S Be S Be S Be S Be S Be S Be S Be S Be S Be S Be S Be S Be S Be S Be S", "substrate_atoms": 30, "positions_from_the_learned_potential_A": [[0.0, 4.91, 7.58], [0.0, 1.83, 7.58], [2.38, 3.37, 7.29], [2.38, 1.73, 9.76], [2.38, 5.0, 9.76], [4.76, 0.0, 9.79], [0.0, 5.05, 12.18], [0.0, 1.68, 12.18], [2.38, 3.37, 12.18], [2.38, 1.68, 14.57], [2.38, 5.05, 14.57], [0.0, 0.0, 14.57], [0.0, 5.05, 16.95], [0.0, 1.68, 16.95], [2.38, 3.37, 16.95], [2.38, 1.68, 19.33], [2.38, 5.05, 19.33], [0.0, 0.0, 19.33], [0.0, 5.05, 21.71], [0.0, 1.68, 21.71], [2.38, 3.37, 21.71], [2.38, 1.68, 24.09], [2.38, 5.05, 24.09], [0.0, 0.0, 24.09], [4.76, 5.05, 26.48], [4.76, 1.69, 26.48], [2.37, 3.37, 26.46], [2.36, 1.57, 28.73], [2.36, 5.17, 28.73], [0.03, 0.0, 28.75], [3.67, 0.0, 48.2], [2.72, 1.69, 48.71], [1.63, 1.69, 46.92], [0.42, 0.0, 46.85], [4.0, 0.0, 45.11], [2.79, 1.69, 45.14], [1.63, 1.69, 43.4], [0.42, 0.0, 43.4], [4.01, 0.0, 41.66], [2.8, 1.69, 41.66], [1.63, 1.69, 39.92], [0.42, 0.0, 39.92], [4.01, 0.0, 38.18], [2.8, 1.69, 38.18], [1.63, 1.69, 36.43], [0.42, 0.0, 36.43], [4.02, 0.0, 34.71], [2.8, 1.68, 34.69], [1.62, 1.66, 32.97], [0.41, 0.0, 32.92], [4.0, 0.0, 31.18], [2.78, 1.71, 31.22], [3.67, 3.37, 48.2], [2.72, 5.05, 48.71], [1.63, 5.06, 46.92], [0.42, 3.37, 46.85], [4.0, 3.37, 45.11], [2.79, 5.06, 45.14], [1.63, 5.06, 43.4], [0.42, 3.37, 43.4], [4.01, 3.37, 41.66], [2.8, 5.06, 41.66], [1.63, 5.06, 39.92], [0.42, 3.37, 39.92], [4.01, 3.37, 38.18], [2.8, 5.06, 38.18], [1.63, 5.06, 36.43], [0.42, 3.37, 36.43], [3.99, 3.37, 34.76], [2.8, 5.07, 34.69], [1.62, 5.08, 32.97], [0.45, 3.37, 33.03], [3.75, 3.37, 31.68], [2.78, 5.04, 31.22]], "relaxed_positions_A": [[0.0, 4.91, 7.58], [0.0, 1.83, 7.58], [2.38, 3.37, 7.29], [2.38, 1.73, 9.76], [2.38, 5.0, 9.76], [4.76, 0.0, 9.79], [0.0, 5.05, 12.18], [0.0, 1.68, 12.18], [2.38, 3.37, 12.18], [2.38, 1.68, 14.57], [2.38, 5.05, 14.57], [0.0, 0.0, 14.57], [0.0, 5.05, 16.95], [0.0, 1.68, 16.95], [2.38, 3.37, 16.95], [2.38, 1.68, 19.33], [2.38, 5.05, 19.33], [0.0, 0.0, 19.33], [0.0, 5.05, 21.71], [0.0, 1.68, 21.71], [2.38, 3.37, 21.71], [2.38, 1.68, 24.09], [2.38, 5.05, 24.09], [0.0, 0.0, 24.09], [4.76, 5.04, 26.47], [4.76, 1.69, 26.47], [2.38, 3.37, 26.49], [2.38, 1.57, 28.72], [2.38, 5.17, 28.72], [0.04, 0.0, 28.78], [3.66, 0.0, 48.23], [2.72, 1.68, 48.74], [1.62, 1.69, 46.95], [0.41, 0.0, 46.88], [4.0, 0.0, 45.14], [2.78, 1.69, 45.17], [1.62, 1.69, 43.43], [0.41, 0.0, 43.43], [4.0, 0.0, 41.69], [2.79, 1.69, 41.69], [1.62, 1.69, 39.94], [0.41, 0.0, 39.95], [4.0, 0.0, 38.2], [2.79, 1.69, 38.2], [1.62, 1.69, 36.46], [0.41, 0.0, 36.46], [4.01, 0.0, 34.71], [2.79, 1.68, 34.73], [1.61, 1.66, 32.98], [0.4, 0.0, 32.94], [3.99, 0.0, 31.16], [2.77, 1.71, 31.24], [3.66, 3.37, 48.23], [2.72, 5.05, 48.74], [1.62, 5.05, 46.95], [0.41, 3.37, 46.88], [4.0, 3.37, 45.14], [2.78, 5.06, 45.17], [1.62, 5.06, 43.43], [0.41, 3.37, 43.43], [4.0, 3.37, 41.69], [2.79, 5.06, 41.69], [1.62, 5.06, 39.94], [0.41, 3.37, 39.95], [4.0, 3.37, 38.2], [2.79, 5.06, 38.2], [1.62, 5.06, 36.46], [0.41, 3.37, 36.46], [3.98, 3.37, 34.76], [2.79, 5.06, 34.73], [1.61, 5.08, 32.98], [0.44, 3.37, 33.05], [3.75, 3.37, 31.68], [2.77, 5.03, 31.24]], "largest_force_eV_per_A": 0.014}, "notes_on_the_results": {"warnings": ["r²SCAN all but closes Mg₂Sn's gap, so its edges are less sure."]}, "run_times": ["structure search with the learned potential PET-MAD and D3 (74 atoms): 107 s on 16 vCPUs (Intel Xeon).", "r²SCAN+rVV10 potentials and edges of a bulk crystal in our DFT code, 2 runs (2 to 3 atoms): 4 s each on 16 vCPUs (AMD EPYC).", "HSE06 band edges of a bulk crystal in our DFT code, 2 runs (2 to 3 atoms): 6 s each on 16 vCPUs (AMD EPYC).", "r²SCAN+rVV10 relaxation of a slab in our DFT code, 3 runs (30 to 74 atoms): 34 to 125 s each on 16 vCPUs (AMD EPYC, Intel Xeon).", "r²SCAN+rVV10 single point of a slab in our DFT code, 3 runs (30 to 74 atoms): 16 to 60 s each on 16 vCPUs (AMD EPYC)."]}